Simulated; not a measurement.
{"series": "The size of Tc on a site of Si in crystals with a gap, at the charge 0", "what_changes": "the host", "about": "These values are gathered from the members' own records, and the series may have further members that aren't given here. A pair of members is compared in the methods that have both. The methods disagree on it if two put it in opposite orders, each by more than any stated margin, and it's otherwise too close to tell if one is within that margin. Signs are counted likewise. A percentage is null where the mean size is within the margin. Agreement between methods doesn't show that they're right.", "quantities": [{"quantity": "the relaxation volume, in Å³", "methods_and_checks": ["Plane-wave PAW DFT, from supercells' stresses, with each method on its own lattice. Against measurements, and as a share of their mean size, HSE06 missed the volumes of 12 dopants in Si, Ge, GaAs and diamond by 20% on average, the pressure shifts of 16 levels in Si, Ge, GaAs and InP by 19%, and the traceless dipoles of 6 defects in Si and diamond by 26%, with every clear sign right. Most of those levels' shifts are largely the band's own. No other host was checked, and so no oxide or nitride."], "members": [{"member": "4H-SiC", "HSE06": 6.1, "DD-r²SCAN": 6.2, "r²SCAN": 6.3}, {"member": "SiGe ordered as zinc blende", "HSE06": 2.6, "DD-r²SCAN": 2.8, "r²SCAN": 2.7}, {"member": "silicon", "HSE06": 1.1, "DD-r²SCAN": 1.2, "r²SCAN": 1.0}, {"member": "α-quartz", "note": "This volume may depend on the supercell."}, {"member": "β-Si3N4", "HSE06": 7.5, "DD-r²SCAN": 7.6, "r²SCAN": 7.8}]}]}